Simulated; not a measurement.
{"material": "P-6m2 WN(10-10) on F-43m SiC(110)", "family": "metals on semiconductors and insulators", "design": {"substrate": "SiC", "film": "WN", "fit": 1}, "method": "One abrupt interface between two stoichiometric slabs in vacuum, at 0 K, with the film strained to the substrate. Indices are on the axes of each space group's standard setting. Each crystal was relaxed beforehand in r²SCAN+rVV10 in VASP. The learned potential PET-MAD ranked its faces and endings, and with D3 chose the arrangement, and but for magnetic metals and some other magnets set the film's thinning and inner displacements and each slab's far face, which DFT holds as they are. r²SCAN+rVV10 in our DFT code (PAW, 480 eV, dipole correction) relaxed up to 6 Å on each side of the interface, and the same atoms of each slab alone, for up to three pairs of endings. The values are those of the pair with the highest work of separation less the cost of its two cuts, which is the potential's less what the bare slabs gain in DFT. Band edges are those of the unstrained bulk crystals in HSE06, plus any spin–orbit shift from r²SCAN in VASP, lined up by the atoms' potentials in each slab's middle, and followed to the interface along any field there.", "check_against_measurements": {"summary": "The barriers were compared with published measurements on 249 pairs, whatever face was measured and with a pair's two barriers related by its measured gap, and were 0.45 eV off for electrons and 0.53 for holes (root mean square), with the largest misses on wide gaps. Their differences between two substrates under one metal beat predicting none, though for electrons only narrowly without the gaps of over 5 eV, but those between two metals on one substrate didn't: they were 0.44 eV off against 0.38, though 70% of those measured at 0.2 eV or more had the right sign. The works were compared with those of 62 pairs, mostly from liquid drops on ceramics or glass and then raised by 28% (the median by which the solid metals' calculated surface energies exceed their liquids' measured surface tensions), and were 0.76 J/m² too high on average, most of all on nitrides, SiC and diamond, and their differences were worse than predicting none (1.04 against 0.54 J/m²). The dipole is unchecked. Where two metals' barriers were calculated to differ by 0.65 eV or more, the measured difference was typically a third of that, so a ranking of metals is the calculation's, and may not hold in real contacts. The 25 electron barriers that were calculated at 0.6 eV or less, with 1.5 eV or more for holes, were 0.5 eV too low on average. About a fifth of the library was added after this comparison: most of its magnets, ordered alloys and semimetals, every crystal of over 24 atoms, and those with Pr, Nd or a noble gas. Eleven electron barriers with those metals, seven of them Cr's, were then 0.77 eV off, or 0.43 without Cr on BN, which was 2.2 eV too low. Three more were stopped unfinished.", "properties": {"electron barrier": {"bar": "missed, with an error in a change of substrate of 0.63 eV, against a bar of 0.40 and 1.31 for predicting no change", "least_change_taken_as_resolved": "0.65 eV"}, "hole barrier": {"bar": "missed, with an error in a change of substrate of 0.80 eV, against a bar of 0.40 and 1.71 for predicting no change", "least_change_taken_as_resolved": "0.8 eV"}}, "failed": {"a barrier's change between two metals on one substrate": "an error of 0.44 eV, against a bar of 0.40 and 0.38 for predicting no change", "work of separation": "an error in a change of 1.04 J/m², against a bar of 0.45 and 0.54 for predicting no change"}}, "known_limit": "Against measurements of liquid metals on crystals with a gap, this method's works of separation did worse than predicting no change. They are those of ideal, clean faces, and can be many times the measured ones, above all on diamond, SiC and nitrides. Our DFT code often warns that a k-mesh, which is shifted off Γ, lacks the crystal's symmetry. For 107 bulk crystals with that warning, the HSE06 gaps were within 0.1 eV of VASP's. Its effect on the slabs is untested.", "warnings": ["Nothing tests how far the two crystals would react in time, or whether this interface could be grown. Other faces, endings or oxygen contents can give very different values."], "caution": "Some of these results are doubtful; see the notes after them.", "substrate": {"formula": "SiC", "space_group": "F-43m", "lattice_lengths_A": [4.35, 4.35, 4.35], "face": "(110)", "cells_in_the_ending": 1, "outer_planes_before_relaxing": "SiC, SiC at 1.5 Å", "on_the_relaxed_bare_face": "each element's outermost atom lies at a depth of 0.0 Å for C and 0.2 Å for Si", "hse06_gap_eV": 2.22, "r2scan_rvv10_gap_without_spin_orbit_coupling_eV": 1.68, "spin_orbit_coupling_included": false, "bare_ionisation_energy_eV": 6.72, "bare_electron_affinity_eV": 4.5}, "film": {"formula": "WN", "space_group": "P-6m2", "lattice_lengths_A": [2.845, 2.845, 2.888], "face": "(10-10)", "cells_in_the_ending": 1, "outer_planes_before_relaxing": "N, W at 0.8 Å, N at 2.5 Å", "on_the_relaxed_bare_face": "each element's outermost atom lies at a depth of 0.0 Å for N and 0.7 Å for W", "note": "The lattice lengths are the unstrained crystal's, and the bare levels the strained film's.", "bare_work_function_eV": 5.14}, "fit": "10 cells of WN(10-10) on 6 of SiC(110), with [1-211] along [001], in 80.3 Å² and 244 atoms; the film is strained by +1.2% and −3.5% in the plane and +1.0% along its normal", "values": {"electron_barrier_eV": 0.52, "hole_barrier_eV": 1.7, "work_of_separation_J_per_m2": 1.98, "shortest_distance_across_A": 1.46, "interface_dipole_eV": 0.12}, "standard_errors": {}, "definitions": {"electron_barrier_eV": "The substrate's conduction edge less the Fermi level.", "hole_barrier_eV": "The Fermi level less the substrate's valence edge.", "work_of_separation_J_per_m2": "The energy to part the interface into two relaxed slabs, with the film still strained.", "shortest_distance_across_A": "The shortest distance between an atom of the substrate and one of the film.", "interface_dipole_eV": "How far joining raises the film's levels against the substrate's, from where a common vacuum level puts them."}, "search": ["the learned potential PET-MAD, with D3's dispersion, relaxed 32 placings, and has a work of separation of 1.56 J/m² for this one", "SiC ends, before relaxing and in one cell of its face, in SiC, SiC at 1.5 Å", "WN ends, before relaxing and in one cell of its face, in N, W at 0.8 Å, N at 2.5 Å"], "other_endings": [], "bonding": "shortest distance across 1.46 Å (N–C, the film's atom first); contacts within 1.17 times their covalent radii and 0.7 Å of both atoms' shortest: N–C 2.5 per nm² at 1.46–1.51 Å, N–Si 6.2 per nm² at 1.74–1.85 Å, W–C 5.0 per nm² at 2.22–2.54 Å, W–Si 1.2 per nm² at 2.52 Å", "structure": {"cell_A": [[0.0, 8.701, 0.0], [-9.228, 0.0, 0.0], [0.0, 0.0, 43.2]], "symbols": "Si C Si C Si C Si C Si C Si C Si C Si C Si C Si C Si C Si C Si C Si C Si C Si C Si C Si C Si C Si C Si C Si C Si C Si C Si C Si C Si C Si C Si C Si C Si C Si C Si C Si C Si C Si C Si C Si C Si C Si C Si C Si C Si C Si C Si C Si C Si C Si C Si C Si C Si C Si C Si C Si C Si C Si C Si C Si C Si C Si C Si C Si C Si C Si C Si C Si C Si C Si C Si C Si C Si C Si C W N W N W N W N W N W N W N W N W N W N W N W N W N W N W N W N W N W N W N W N W N W N W N W N W N W N W N W N W N W N W N W N W N W N W N W N W N W N W N W N W N W N W N W N W N W N W N W N W N W N", "substrate_atoms": 144, "positions_from_the_learned_potential_A": [[-4.62, 1.95, 7.18], [-6.15, 1.13, 6.94], [-6.15, 0.0, 8.41], [-4.62, 3.29, 8.45], [-4.62, 2.17, 10.02], [-6.15, 1.08, 9.99], [-6.15, 0.0, 11.53], [-4.62, 3.27, 11.53], [-4.61, 2.18, 13.07], [-6.15, 1.09, 13.07], [-6.15, 0.0, 14.61], [-4.61, 3.26, 14.61], [-4.61, 2.18, 16.15], [-6.15, 1.09, 16.15], [-6.15, 0.0, 17.68], [-4.61, 3.26, 17.68], [-4.62, 2.18, 19.21], [-6.17, 1.1, 19.23], [-6.17, 0.01, 20.75], [-4.61, 3.27, 20.73], [-4.63, 2.16, 22.25], [-6.15, 1.09, 22.32], [-6.02, 8.56, 23.72], [-4.7, 3.3, 23.71], [-4.62, 6.3, 7.18], [-6.15, 5.48, 6.94], [-6.15, 4.35, 8.41], [-4.62, 7.64, 8.45], [-4.62, 6.52, 10.02], [-6.15, 5.43, 9.99], [-6.15, 4.35, 11.53], [-4.62, 7.62, 11.53], [-4.61, 6.53, 13.07], [-6.15, 5.44, 13.07], [-6.15, 4.35, 14.61], [-4.61, 7.61, 14.61], [-4.61, 6.53, 16.15], [-6.15, 5.44, 16.15], [-6.15, 4.35, 17.68], [-4.61, 7.61, 17.68], [-4.63, 6.53, 19.19], [-6.16, 5.44, 19.21], [-6.16, 4.34, 20.72], [-4.62, 7.64, 20.69], [-4.61, 6.52, 22.16], [-6.15, 5.45, 22.2], [-6.18, 4.41, 23.7], [-4.55, 7.48, 23.69], [-1.54, 1.95, 7.18], [-3.08, 1.13, 6.94], [-3.08, 0.0, 8.41], [-1.54, 3.29, 8.45], [-1.54, 2.17, 10.02], [-3.08, 1.08, 9.99], [-3.08, 0.0, 11.53], [-1.54, 3.27, 11.53], [-1.54, 2.18, 13.07], [-3.08, 1.09, 13.07], [-3.08, 0.0, 14.61], [-1.54, 3.26, 14.61], [-1.54, 2.18, 16.15], [-3.08, 1.09, 16.15], [-3.08, 0.0, 17.68], [-1.54, 3.26, 17.68], [-1.53, 2.18, 19.21], [-3.08, 1.1, 19.2], [-3.07, 0.0, 20.72], [-1.54, 3.25, 20.75], [-1.6, 2.15, 22.3], [-3.11, 1.08, 22.24], [-3.08, 8.65, 23.75], [-1.77, 3.34, 23.69], [-1.54, 6.3, 7.18], [-3.08, 5.48, 6.94], [-3.08, 4.35, 8.41], [-1.54, 7.64, 8.45], [-1.54, 6.52, 10.02], [-3.08, 5.43, 9.99], [-3.08, 4.35, 11.53], [-1.54, 7.62, 11.53], [-1.54, 6.53, 13.07], [-3.08, 5.44, 13.07], [-3.08, 4.35, 14.61], [-1.54, 7.61, 14.61], [-1.54, 6.53, 16.15], [-3.08, 5.44, 16.15], [-3.08, 4.35, 17.68], [-1.54, 7.61, 17.68], [-1.54, 6.53, 19.24], [-3.08, 5.45, 19.18], [-3.06, 4.35, 20.69], [-1.53, 7.63, 20.78], [-1.52, 6.57, 22.38], [-3.08, 5.52, 22.15], [-3.21, 4.44, 23.57], [-1.48, 7.71, 23.89], [-7.69, 1.95, 7.18], [-0.0, 1.13, 6.94], [-0.0, 0.0, 8.41], [-7.69, 3.29, 8.45], [-7.69, 2.17, 10.02], [-0.0, 1.08, 9.99], [-0.0, 0.0, 11.53], [-7.69, 3.27, 11.53], [-7.69, 2.18, 13.07], [0.0, 1.09, 13.07], [-9.23, 0.0, 14.61], [-7.69, 3.26, 14.61], [-7.69, 2.18, 16.15], [-9.23, 1.09, 16.15], [-9.23, 0.0, 17.68], [-7.69, 3.26, 17.68], [-7.69, 2.18, 19.23], [-9.23, 1.09, 19.23], [-0.0, 0.02, 20.77], [-7.7, 3.25, 20.8], [-7.69, 2.15, 22.35], [-0.01, 1.11, 22.32], [-9.08, 8.63, 23.78], [-7.71, 3.35, 23.86], [-7.69, 6.3, 7.18], [-0.0, 5.48, 6.94], [-0.0, 4.35, 8.41], [-7.69, 7.64, 8.45], [-7.69, 6.52, 10.02], [-0.0, 5.43, 9.99], [-0.0, 4.35, 11.53], [-7.69, 7.62, 11.53], [-7.69, 6.53, 13.07], [0.0, 5.44, 13.07], [-9.23, 4.35, 14.61], [-7.69, 7.61, 14.61], [-7.69, 6.53, 16.15], [-9.23, 5.44, 16.15], [-9.23, 4.35, 17.68], [-7.69, 7.61, 17.68], [-7.7, 6.53, 19.22], [-0.0, 5.44, 19.24], [-0.01, 4.36, 20.8], [-7.7, 7.61, 20.78], [-7.68, 6.51, 22.35], [-0.02, 5.44, 22.39], [-0.16, 4.22, 23.84], [-7.56, 7.6, 23.82], [-1.3, 5.88, 36.26], [-3.14, 5.01, 35.52], [-1.76, 4.58, 33.87], [-3.6, 3.71, 33.01], [-1.3, 5.89, 31.38], [-3.15, 5.01, 30.53], [-1.72, 4.52, 28.92], [-3.65, 3.7, 28.21], [-1.79, 5.88, 26.39], [-3.32, 5.22, 25.16], [-4.07, 6.75, 36.26], [-5.91, 5.88, 35.52], [-4.52, 5.45, 33.87], [-6.37, 4.58, 33.01], [-4.07, 6.76, 31.38], [-5.92, 5.88, 30.53], [-4.51, 5.49, 28.94], [-6.38, 4.63, 28.03], [-4.81, 6.88, 25.7], [-6.12, 5.25, 25.2], [-6.84, 7.62, 36.26], [-8.68, 6.75, 35.52], [-7.29, 6.32, 33.87], [-9.14, 5.45, 33.01], [-6.84, 7.63, 31.38], [-8.68, 6.75, 30.53], [-7.28, 6.34, 28.86], [-9.07, 5.44, 28.18], [-7.31, 7.78, 26.2], [-9.02, 6.6, 25.89], [-2.22, 3.27, 36.26], [-4.07, 2.4, 35.52], [-2.68, 1.97, 33.87], [-4.53, 1.1, 33.01], [-2.22, 3.27, 31.38], [-4.07, 2.4, 30.53], [-2.74, 1.89, 28.86], [-4.65, 1.14, 27.96], [-2.42, 3.27, 25.77], [-4.46, 2.75, 25.11], [-4.99, 4.14, 36.26], [-6.83, 3.27, 35.52], [-5.45, 2.84, 33.87], [-7.29, 1.97, 33.01], [-4.99, 4.14, 31.38], [-6.84, 3.27, 30.53], [-5.46, 2.86, 28.92], [-7.36, 2.02, 28.07], [-4.75, 4.35, 26.52], [-7.48, 3.01, 25.31], [-7.76, 5.01, 36.26], [-0.38, 4.14, 35.52], [-8.22, 3.71, 33.87], [-0.83, 2.84, 33.01], [-7.76, 5.02, 31.38], [-0.38, 4.14, 30.53], [-8.2, 3.73, 28.89], [-0.82, 2.79, 28.15], [-7.87, 5.04, 26.38], [-0.45, 4.24, 25.66], [-0.38, 8.49, 36.26], [-2.22, 7.62, 35.52], [-0.83, 7.19, 33.87], [-2.68, 6.32, 33.01], [-0.38, 8.5, 31.38], [-2.22, 7.62, 30.53], [-0.82, 7.18, 28.95], [-2.55, 6.18, 28.24], [-1.02, 8.29, 26.24], [-3.09, 7.7, 26.5], [-3.15, 0.66, 36.26], [-4.99, 8.49, 35.52], [-3.6, 8.06, 33.87], [-5.45, 7.19, 33.01], [-3.14, 0.66, 31.38], [-4.99, 8.49, 30.53], [-3.65, 8.03, 28.51], [-5.6, 7.26, 27.9], [-3.6, 0.98, 26.02], [-5.69, 0.25, 25.44], [-5.91, 1.53, 36.26], [-7.76, 0.66, 35.52], [-6.37, 0.23, 33.87], [-8.22, 8.06, 33.01], [-5.91, 1.53, 31.38], [-7.76, 0.66, 30.53], [-6.38, 0.27, 28.85], [-8.18, 8.08, 28.12], [-6.11, 1.98, 26.39], [-8.61, 0.53, 25.41], [-8.68, 2.4, 36.26], [-1.3, 1.53, 35.52], [-9.14, 1.1, 33.87], [-1.76, 0.23, 33.01], [-8.68, 2.4, 31.38], [-1.3, 1.53, 30.53], [-9.14, 1.1, 28.92], [-1.65, 0.19, 28.16], [-9.05, 2.27, 26.39], [-1.6, 1.45, 25.79]], "relaxed_positions_A": [[-4.62, 1.95, 7.18], [-6.15, 1.13, 6.94], [-6.15, 0.0, 8.41], [-4.62, 3.29, 8.45], [-4.62, 2.17, 10.02], [-6.15, 1.08, 9.99], [-6.15, 0.0, 11.53], [-4.62, 3.27, 11.53], [-4.61, 2.18, 13.07], [-6.15, 1.09, 13.07], [-6.15, 0.0, 14.61], [-4.61, 3.26, 14.61], [-4.61, 2.18, 16.15], [-6.15, 1.09, 16.15], [-6.15, 0.0, 17.68], [-4.61, 3.26, 17.68], [-4.61, 2.17, 19.22], [-6.16, 1.09, 19.23], [-6.16, -0.01, 20.77], [-4.6, 3.27, 20.74], [-4.61, 2.15, 22.26], [-6.13, 1.08, 22.33], [-6.02, 8.55, 23.75], [-4.69, 3.3, 23.74], [-4.62, 6.3, 7.18], [-6.15, 5.48, 6.94], [-6.15, 4.35, 8.41], [-4.62, 7.64, 8.45], [-4.62, 6.52, 10.02], [-6.15, 5.43, 9.99], [-6.15, 4.35, 11.53], [-4.62, 7.62, 11.53], [-4.61, 6.53, 13.07], [-6.15, 5.44, 13.07], [-6.15, 4.35, 14.61], [-4.61, 7.61, 14.61], [-4.61, 6.53, 16.15], [-6.15, 5.44, 16.15], [-6.15, 4.35, 17.68], [-4.61, 7.61, 17.68], [-4.62, 6.52, 19.2], [-6.16, 5.44, 19.2], [-6.15, 4.34, 20.72], [-4.62, 7.62, 20.71], [-4.61, 6.52, 22.21], [-6.14, 5.44, 22.2], [-6.19, 4.4, 23.69], [-4.54, 7.47, 23.74], [-1.54, 1.95, 7.18], [-3.08, 1.13, 6.94], [-3.08, 0.0, 8.41], [-1.54, 3.29, 8.45], [-1.54, 2.17, 10.02], [-3.08, 1.08, 9.99], [-3.08, 0.0, 11.53], [-1.54, 3.27, 11.53], [-1.54, 2.18, 13.07], [-3.08, 1.09, 13.07], [-3.08, 0.0, 14.61], [-1.54, 3.26, 14.61], [-1.54, 2.18, 16.15], [-3.08, 1.09, 16.15], [-3.08, 0.0, 17.68], [-1.54, 3.26, 17.68], [-1.53, 2.17, 19.22], [-3.07, 1.09, 19.21], [-3.08, -0.01, 20.74], [-1.54, 3.25, 20.76], [-1.6, 2.15, 22.31], [-3.1, 1.07, 22.25], [-3.09, 8.66, 23.78], [-1.79, 3.3, 23.75], [-1.54, 6.3, 7.18], [-3.08, 5.48, 6.94], [-3.08, 4.35, 8.41], [-1.54, 7.64, 8.45], [-1.54, 6.52, 10.02], [-3.08, 5.43, 9.99], [-3.08, 4.35, 11.53], [-1.54, 7.62, 11.53], [-1.54, 6.53, 13.07], [-3.08, 5.44, 13.07], [-3.08, 4.35, 14.61], [-1.54, 7.61, 14.61], [-1.54, 6.53, 16.15], [-3.08, 5.44, 16.15], [-3.08, 4.35, 17.68], [-1.54, 7.61, 17.68], [-1.53, 6.53, 19.24], [-3.07, 5.44, 19.21], [-3.06, 4.35, 20.73], [-1.53, 7.62, 20.79], [-1.51, 6.59, 22.41], [-3.06, 5.52, 22.21], [-3.2, 4.45, 23.65], [-1.45, 7.75, 23.91], [-7.69, 1.95, 7.18], [-0.0, 1.13, 6.94], [-0.0, 0.0, 8.41], [-7.69, 3.29, 8.45], [-7.69, 2.17, 10.02], [-0.0, 1.08, 9.99], [-0.0, 0.0, 11.53], [-7.69, 3.27, 11.53], [-7.69, 2.18, 13.07], [0.0, 1.09, 13.07], [-9.23, 0.0, 14.61], [-7.69, 3.26, 14.61], [-7.69, 2.18, 16.15], [-9.23, 1.09, 16.15], [-9.23, 0.0, 17.68], [-7.69, 3.26, 17.68], [-7.7, 2.18, 19.23], [-9.23, 1.08, 19.23], [-0.01, 0.01, 20.78], [-7.68, 3.26, 20.78], [-7.68, 2.16, 22.32], [0.0, 1.13, 22.34], [-9.06, 8.64, 23.78], [-7.73, 3.35, 23.82], [-7.69, 6.3, 7.18], [-0.0, 5.48, 6.94], [-0.0, 4.35, 8.41], [-7.69, 7.64, 8.45], [-7.69, 6.52, 10.02], [-0.0, 5.43, 9.99], [-0.0, 4.35, 11.53], [-7.69, 7.62, 11.53], [-7.69, 6.53, 13.07], [0.0, 5.44, 13.07], [-9.23, 4.35, 14.61], [-7.69, 7.61, 14.61], [-7.69, 6.53, 16.15], [-9.23, 5.44, 16.15], [-9.23, 4.35, 17.68], [-7.69, 7.61, 17.68], [-7.7, 6.53, 19.23], [-0.0, 5.43, 19.25], [-0.01, 4.34, 20.81], [-7.7, 7.61, 20.78], [-7.67, 6.5, 22.35], [-0.02, 5.44, 22.4], [-0.19, 4.21, 23.84], [-7.56, 7.6, 23.82], [-1.39, 5.8, 36.32], [-3.24, 4.93, 35.58], [-1.85, 4.5, 33.93], [-3.7, 3.63, 33.07], [-1.39, 5.81, 31.44], [-3.24, 4.93, 30.59], [-1.85, 4.39, 28.97], [-3.69, 3.62, 28.24], [-1.53, 5.82, 26.47], [-3.28, 5.18, 25.33], [-4.16, 6.67, 36.32], [-6.01, 5.8, 35.58], [-4.62, 5.37, 33.93], [-6.47, 4.5, 33.07], [-4.16, 6.68, 31.44], [-6.01, 5.8, 30.59], [-4.55, 5.42, 29.01], [-6.4, 4.58, 28.15], [-4.78, 6.79, 25.84], [-6.14, 5.21, 25.23], [-6.93, 7.54, 36.32], [-8.77, 6.67, 35.58], [-7.39, 6.24, 33.93], [-9.23, 5.37, 33.07], [-6.93, 7.55, 31.44], [-8.78, 6.67, 30.59], [-7.39, 6.27, 28.86], [-9.33, 5.34, 28.18], [-7.34, 7.73, 26.26], [-8.96, 6.52, 25.91], [-2.32, 3.19, 36.32], [-4.16, 2.32, 35.58], [-2.77, 1.89, 33.93], [-4.62, 1.02, 33.07], [-2.32, 3.2, 31.44], [-4.16, 2.32, 30.59], [-2.86, 1.77, 28.93], [-4.81, 1.11, 28.01], [-2.52, 3.22, 25.85], [-4.5, 2.73, 25.12], [-5.09, 4.06, 36.32], [-6.93, 3.19, 35.58], [-5.54, 2.76, 33.93], [-7.39, 1.89, 33.07], [-5.08, 4.07, 31.44], [-6.93, 3.19, 30.59], [-5.54, 2.82, 28.99], [-7.44, 1.95, 28.14], [-4.89, 4.22, 26.59], [-7.56, 2.9, 25.2], [-7.85, 4.93, 36.32], [-0.47, 4.06, 35.58], [-8.31, 3.63, 33.93], [-0.93, 2.76, 33.07], [-7.85, 4.94, 31.44], [-0.47, 4.06, 30.59], [-8.31, 3.67, 28.95], [-0.87, 2.74, 28.2], [-7.82, 4.86, 26.44], [-0.44, 4.21, 25.67], [-0.47, 8.41, 36.32], [-2.31, 7.54, 35.58], [-0.93, 7.11, 33.93], [-2.77, 6.24, 33.07], [-0.47, 8.42, 31.44], [-2.32, 7.54, 30.59], [-0.95, 7.08, 29.03], [-2.62, 6.11, 28.24], [-0.98, 8.36, 26.33], [-2.97, 7.66, 26.3], [-3.24, 0.58, 36.32], [-5.08, 8.41, 35.58], [-3.7, 7.98, 33.93], [-5.54, 7.11, 33.07], [-3.24, 0.59, 31.44], [-5.09, 8.41, 30.59], [-3.77, 7.93, 28.12], [-5.84, 7.26, 27.77], [-3.67, 0.95, 26.02], [-5.74, 0.25, 25.49], [-6.01, 1.45, 36.32], [-7.85, 0.58, 35.58], [-6.46, 0.15, 33.93], [-8.31, 7.98, 33.07], [-6.01, 1.46, 31.44], [-7.86, 0.58, 30.59], [-6.47, 0.19, 28.9], [-8.3, 8.03, 28.16], [-6.29, 1.95, 26.42], [-8.65, 0.51, 25.44], [-8.78, 2.32, 36.32], [-1.39, 1.45, 35.58], [-9.23, 1.02, 33.93], [-1.85, 0.15, 33.07], [-8.78, 2.33, 31.44], [-1.4, 1.45, 30.59], [-9.24, 1.01, 28.99], [-1.72, 0.1, 28.25], [-9.0, 2.27, 26.5], [-1.64, 1.45, 25.94]], "largest_force_eV_per_A": 0.104}, "notes_on_the_results": {"warnings": ["Alone, the slab of SiC has states deep in its gap, as a face that isn't fully reconstructed does. Its bare levels, the dipole and the work may therefore be far from a real surface's, and so may the line-up where the crystals hardly bond."]}, "run_times": ["structure search with the learned potential PET-MAD and D3 (244 atoms): 1,013 s on 16 vCPUs (AMD EPYC).", "r²SCAN+rVV10 potentials and edges of a bulk crystal in our DFT code (2 atoms): 6 s on 16 vCPUs (Intel Xeon).", "HSE06 band edges of a bulk crystal in our DFT code (2 atoms): 8 s on 16 vCPUs (Intel Xeon).", "r²SCAN+rVV10 relaxation of a slab in our DFT code, 3 runs (100 to 244 atoms): 63 to 1,771 s each on 16 vCPUs (AMD EPYC, Intel Xeon).", "r²SCAN+rVV10 single point of a slab in our DFT code, 3 runs (100 to 244 atoms): 68 to 524 s each on 16 vCPUs (AMD EPYC, Intel Xeon)."]}